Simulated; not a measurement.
{"title": "Ordered monolayers of R–SiMe₂(NMe₂) (R = undecyl) on α-cristobalite SiO₂(101) with 4.9 single silanols per nm²", "method": "Plane-wave PAW DFT in VASP 6.6.1, at 0 K with no vibrations. rev-vdW-DF2 relaxed the structures, and r²SCAN+rVV10, optB88-vdW and BEEF-vdW are single points on those. The three vdW-DFs use VASP's recommended PAW datasets at 500 eV, and r²SCAN+rVV10 harder ones at 600 eV. The single points have real-space projectors, a dipole correction and on a metal a finer mesh of k-points than the relaxations. Smearing is Gaussian, of 0.15 eV on a metal and otherwise 0.03, and energies are extrapolated to none. At each density, rigid molecules with extended chains were packed from random starts, the learned potential PET-MAD-S with D3 relaxed and varied the best of those, and DFT relaxed the lowest few. The free molecule is the lowest of up to four conformers, with its chain extended.", "known_errors": "This kind of calculation missed our marks against measured monolayers, each of which was compared at its measured density, or else at the one with the lowest energy per molecule. For 33 layers the change of work function was off by 0.5 to 0.6 eV (69 to 87%, by the functional), mostly too negative, which is about as poor as guessing one value. Only 8 of those were measured from a clean face, and there rev-vdW-DF2 was off by 0.4 eV (56%). The tilts of 22 were off by 23° (109%), mostly too large. The thicknesses of 13 were off by 18%, and the densities of 18 by 19%, both mostly too small. The energies are unchecked. A second, harder search of 55 random layers found a packing over 0.1 eV lower for 3 of them, by up to 0.3 eV (16%). It moved their changes of work function, which depend strongly on the packing, by about 0.14 eV (12%) on average, and by up to 1.6 eV. Finer k-points moved 16 layers' energies by at most 0.02 eV (0.3% on average). The layer is a perfect crystal with at most three molecules in its cell, on a flat face. So small a cell can space the heads unevenly, which overstates a layer's crowding. A real layer has disordered chains, domains and pinholes, and may rebuild the face, as thiolates do on Cu, Ag and Au by binding adatoms. The search started from the stated form of the head, with acidic protons free to move, so another form may be lower. No barrier to forming the layer, or to its falling apart, was calculated. The energies leave out the entropy that a gas loses on binding, and any solvent, so they don't by themselves say which density forms. ", "face": {"name": "α-cristobalite SiO₂(101) with 4.9 single silanols per nm²", "made": "The slab was cut from the bulk crystal, with two sheets of tetrahedra. Its lowest layers are held at the bulk's places, and their cut bonds are capped with H. Its top was annealed with the learned potential PET-MAD-S 1.6, and r²SCAN+rVV10 then chose among several forms. It keeps the lattice constants of r²SCAN+rVV10, and was relaxed again in each layer's own cell."}, "molecule": {"formula": "C₁₅H₃₅NSi", "smiles": "CN(C)[Si](C)(C)CCCCCCCCCCC", "R": "undecyl"}, "equation": "O–H* + R–SiMe₂(NMe₂) → O–SiMe₂R* + HNMe₂", "notation": "* marks what is on the face, and a negative energy is downhill from the clean face and the gas. A tilt is from the face's normal, and the thickness runs from the clean face's highest atom to each molecule's highest, both other than H, and is averaged over the cell's molecules. The change of work function is that of the vacuum level over the face, against that under the slab. It leaves out band bending.", "layers": [{"molecules_per_nm²": 2.45, "area_per_molecule_Å²": 40.8, "molecules_in_the_cell": 2, "k_points": "2×2", "energy_of_the_equation_per_molecule_eV": {"rev-vdW-DF2": -1.52, "r²SCAN+rVV10": -1.56, "optB88-vdW": -2.01, "BEEF-vdW": -1.55}, "energy_per_area_in_rev-vdW-DF2_eV_per_nm²": -3.7, "change_of_work_function_eV": {"rev-vdW-DF2": -0.74, "r²SCAN+rVV10": -0.73, "optB88-vdW": -0.74, "BEEF-vdW": -0.73}, "tilt_of_each_tail_degrees": [62, 61], "thickness_Å": 8.9, "gauche_bonds_within_the_cell's_tails": 0, "each_molecule's_bonds_to_the_face_Å": ["Si–O 1.69", "Si–O 1.70"], "packings_relaxed_with_the_potential": 80, "DFT's_other_packings_above_it_eV_per_molecule": [0.0, 0.09]}], "structure_of_one_layer": {"molecules_per_nm²": 2.45, "cell_Å": [[7.455, -6.346, 0.0], [5.402, 6.346, 0.0], [0.0, 0.0, 48.0]], "atoms_Å": ["O 9.59 -2.07 2.33 held", "Si 10.32 -0.63 2.35 held", "H 10.81 -0.36 1.00 held", "O 9.27 0.52 2.77 held", "Si 5.98 -2.88 2.84 held", "H 5.46 -2.99 1.47 held", "O 7.45 -3.53 2.90 held", "O 6.11 -1.33 3.29 held", "Si 8.96 -3.16 3.35 held", "O 11.53 -0.60 3.41 held", "Si 9.11 1.71 3.87", "O 5.01 -3.66 3.90", "O 8.92 -2.50 4.85", "O 8.96 1.10 5.37", "O 7.78 -4.25 6.44", "Si 8.45 -2.77 6.38", "O 7.37 -1.66 6.91", "Si 9.60 1.27 6.86", "O 11.07 0.59 7.00", "O 4.37 -3.52 7.29", "Si 7.21 -5.41 7.43", "O 9.73 -2.66 7.37", "Si 7.23 -0.39 7.92", "O 8.58 0.52 7.89", "O 7.39 -4.95 8.98", "O 6.96 -0.81 9.47", "O 5.86 1.10 2.33 held", "Si 6.59 2.54 2.35 held", "H 7.08 2.81 1.00 held", "O 5.54 3.69 2.77 held", "Si 2.25 0.29 2.84 held", "H 1.73 0.18 1.47 held", "O 3.73 -0.36 2.90 held", "O 2.38 1.84 3.29 held", "Si 5.23 0.02 3.35 held", "O 7.81 2.58 3.41 held", "Si 5.38 4.88 3.87", "O 1.28 -0.50 3.90", "O 5.27 0.67 4.83", "O 5.17 4.23 5.34", "O 4.02 -1.09 6.34", "Si 4.72 0.38 6.33", "O 3.62 1.52 6.74", "Si 5.84 4.36 6.82", "O 7.32 3.69 6.86", "O 0.62 -0.42 7.22", "Si 3.41 -2.20 7.36", "O 5.94 0.48 7.40", "Si 3.50 2.72 7.84", "O 4.89 3.58 7.89", "O 3.28 -1.63 8.89", "H 4.09 -1.45 9.40", "O 3.23 2.15 9.35", "H 2.33 1.80 9.50", "Si 6.61 -5.36 10.42", "C 5.49 -3.90 10.77", "C 5.68 -6.96 10.19", "C 7.88 -5.57 11.79", "C 8.43 -7.00 11.97", "C 9.34 -7.14 13.19", "C 9.87 -8.56 13.40", "C 10.94 -8.65 14.49", "C 11.50 -10.06 14.69", "C 12.73 -10.09 15.61", "C 13.33 -11.48 15.80", "C 14.60 -11.48 16.65", "C 15.14 -12.88 16.94", "C 16.46 -12.87 17.71", "H 5.03 -3.94 11.77", "H 6.09 -2.98 10.70", "H 4.69 -3.83 10.02", "H 6.37 -7.75 9.83", "H 4.84 -6.88 9.49", "H 5.28 -7.31 11.16", "H 8.72 -4.86 11.65", "H 7.39 -5.25 12.73", "H 7.58 -7.71 12.07", "H 8.98 -7.32 11.06", "H 10.18 -6.44 13.09", "H 8.78 -6.81 14.10", "H 9.03 -9.24 13.64", "H 10.30 -8.93 12.45", "H 10.54 -8.27 15.45", "H 11.77 -7.96 14.23", "H 10.72 -10.72 15.10", "H 11.78 -10.49 13.71", "H 13.51 -9.41 15.19", "H 12.47 -9.66 16.60", "H 12.57 -12.14 16.26", "H 13.55 -11.93 14.81", "H 14.41 -10.96 17.60", "H 15.38 -10.89 16.13", "H 14.38 -13.45 17.52", "H 15.27 -13.43 15.99", "H 17.24 -12.34 17.14", "H 16.36 -12.35 18.68", "H 16.83 -13.89 17.91", "Si 6.68 0.16 10.83", "C 6.76 1.97 10.38", "C 4.96 -0.23 11.45", "C 7.98 -0.17 12.14", "C 8.36 -1.61 12.51", "C 9.45 -1.66 13.58", "C 10.04 -3.04 13.83", "C 11.14 -3.05 14.90", "C 11.81 -4.42 15.04", "C 12.88 -4.50 16.14", "C 13.50 -5.89 16.24", "C 14.59 -6.02 17.30", "C 15.13 -7.45 17.43", "C 16.28 -7.59 18.42", "H 6.10 2.22 9.53", "H 6.42 2.57 11.24", "H 7.78 2.30 10.13", "H 4.19 0.17 10.77", "H 4.82 0.29 12.42", "H 4.78 -1.30 11.63", "H 8.90 0.36 11.81", "H 7.64 0.37 13.04", "H 7.47 -2.17 12.87", "H 8.70 -2.15 11.60", "H 10.27 -0.97 13.29", "H 9.05 -1.24 14.53", "H 9.24 -3.75 14.11", "H 10.47 -3.43 12.88", "H 10.70 -2.75 15.87", "H 11.90 -2.29 14.65", "H 11.04 -5.19 15.23", "H 12.28 -4.68 14.08", "H 13.67 -3.75 15.94", "H 12.43 -4.22 17.11", "H 12.70 -6.62 16.46", "H 13.91 -6.18 15.26", "H 14.20 -5.69 18.28", "H 15.43 -5.34 17.06", "H 14.30 -8.12 17.73", "H 15.45 -7.81 16.44", "H 17.14 -6.96 18.12", "H 15.98 -7.27 19.43", "H 16.64 -8.63 18.49"]}, "run_times": ["rev-vdW-DF2 relaxation of a molecule in VASP, with the learned potential PET-MAD-S choosing the steps, 4 runs (52 atoms): 470 to 799 s each on 32 vCPUs (AMD EPYC).", "single points of a molecule in VASP, in rev-vdW-DF2, optB88-vdW, BEEF-vdW (52 atoms): 465 s on 32 vCPUs (AMD EPYC).", "single points of a molecule in VASP, in r²SCAN+rVV10 (52 atoms): 652 s on 32 vCPUs (AMD EPYC).", "rev-vdW-DF2 relaxation of a molecule in VASP, with the learned potential PET-MAD-S choosing the steps (10 atoms): 458 s on 8 vCPUs (AMD EPYC).", "single points of a molecule in VASP, in rev-vdW-DF2, optB88-vdW, BEEF-vdW (10 atoms): 708 s on 8 vCPUs (AMD EPYC).", "single points of a molecule in VASP, in r²SCAN+rVV10 (10 atoms): 599 s on 8 vCPUs (AMD EPYC).", "search over packings with the learned potential PET-MAD-S and D3 (140 atoms): 1,235 s on 32 vCPUs (AMD EPYC).", "rev-vdW-DF2 relaxation in VASP, with the learned potential PET-MAD-S choosing the steps, 6 runs (56 to 140 atoms): 682 to 2,006 s each on 32 vCPUs (AMD EPYC, Intel Xeon).", "single points in VASP, in rev-vdW-DF2, optB88-vdW, BEEF-vdW, 2 runs (56 to 140 atoms): 751 to 864 s each on 32 vCPUs (AMD EPYC).", "single points in VASP, in r²SCAN+rVV10, 2 runs (56 to 140 atoms): 702 to 1,058 s each on 32 vCPUs (AMD EPYC).", "single points in VASP, in rev-vdW-DF2, with spin (140 atoms): 694 s on 32 vCPUs (AMD EPYC)."]}